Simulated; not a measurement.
{"formula": "LiLa3SnS7", "space_group": "P6_3", "property": "band gap", "method": {"name": "HSE06, without phonons or spin–orbit coupling, but for the values that name the coupling", "program": "dft", "known_error": "In our tests on 150 semiconductors to which it gave 1 to 4 eV, HSE06 missed the measured gap by 0.3 eV on average, and was up to about 1 eV too narrow in ionic ones."}, "notes": ["HSE06's band edges were sought on its k-mesh, at points where the ground state's bands lie at or near their edges, and where its own levels pointed to a narrower gap. So a place that symmetry doesn't fix is usually taken from those bands, and is only rough.", "The change that spin–orbit coupling makes to the gap is from HSE06 made self-consistent with it.", "Coordinates of k are in the reciprocal axes of the conventional cell."], "values": {"band_gap_eV": 3.09, "gap_type": "indirect", "valence_top_at": "Γ", "conduction_bottom_at": "near k = (0, 0, 0.36)", "least_direct_gap_eV": 3.34, "least_direct_gap_at": "near k = (0, 0, 0.31)", "band_gap_with_spin_orbit_eV": 3.07, "least_direct_gap_with_spin_orbit_eV": 3.29}, "measured": ["Measured: band gap 2.4 eV (hexagonal)."], "structure": {"cell": {"a": 10.346, "c": 6.087}, "sites": [["Li", "2a", 0, 0, 0], ["La", "6c", 0.1359, 0.3578, 0.2331], ["Sn", "2b", "1/3", "2/3", 0.6584], ["S", "2b", "1/3", "2/3", 0.0452], ["S", "6c", 0.0917, 0.575, 0.494], ["S", "6c", 0.0947, 0.2434, 0.7727]], "relaxed_in": "r²SCAN", "starting_structure": "a guess, made by putting other elements into another crystal's structure, and relaxing or resizing it with learned potentials"}, "ground_state": {"method": "r²SCAN", "program": "dft", "energy_above_hull_meV_per_atom": 0, "band_gap_eV": 2.46, "band_gap_with_spin_orbit_eV": 2.44, "magnetic_order": "none"}, "run_times": {"this_property": ["HSE06 single point with band energies (24 atoms, 36 k-points, bands at 5 k-points): 86 s on 32 vCPUs (Intel Xeon).", "HSE06 single point with band energies (24 atoms, 12 k-points, bands at 2 k-points): 2.0 min on 16 vCPUs (Intel Xeon).", "HSE06+SOC single point with band energies (24 atoms, 12 k-points, bands at 2 k-points): 4.6 min on 32 vCPUs (Intel Xeon).", "Together these used 3.8 vCPU-hours."]}}